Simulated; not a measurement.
{"material": "P-6m2 WN(10-10) on P6₃mc InN(10-10)", "family": "metals on semiconductors and insulators", "design": {"substrate": "InN", "film": "WN", "fit": 1}, "method": "One abrupt interface between two stoichiometric slabs in vacuum, at 0 K, with the film strained to the substrate. Indices are on the axes of each space group's standard setting. Each crystal was relaxed beforehand in r²SCAN+rVV10 in VASP. The learned potential PET-MAD ranked its faces and endings, and with D3 chose the arrangement, and but for magnetic metals and some other magnets set the film's thinning and inner displacements and each slab's far face, which DFT holds as they are. r²SCAN+rVV10 in our DFT code (PAW, 480 eV, dipole correction) relaxed up to 6 Å on each side of the interface, and the same atoms of each slab alone, for up to three pairs of endings. The values are those of the pair with the highest work of separation less the cost of its two cuts, which is the potential's less what the bare slabs gain in DFT. Band edges are those of the unstrained bulk crystals in HSE06, plus any spin–orbit shift from r²SCAN in VASP, lined up by the atoms' potentials in each slab's middle, and followed to the interface along any field there.", "check_against_measurements": {"summary": "The barriers were compared with published measurements on 249 pairs, whatever face was measured and with a pair's two barriers related by its measured gap, and were 0.45 eV off for electrons and 0.53 for holes (root mean square), with the largest misses on wide gaps. Their differences between two substrates under one metal beat predicting none, though for electrons only narrowly without the gaps of over 5 eV, but those between two metals on one substrate didn't: they were 0.44 eV off against 0.38, though 70% of those measured at 0.2 eV or more had the right sign. The works were compared with those of 62 pairs, mostly from liquid drops on ceramics or glass and then raised by 28% (the median by which the solid metals' calculated surface energies exceed their liquids' measured surface tensions), and were 0.76 J/m² too high on average, most of all on nitrides, SiC and diamond, and their differences were worse than predicting none (1.04 against 0.54 J/m²). The dipole is unchecked. Where two metals' barriers were calculated to differ by 0.65 eV or more, the measured difference was typically a third of that, so a ranking of metals is the calculation's, and may not hold in real contacts. The 25 electron barriers that were calculated at 0.6 eV or less, with 1.5 eV or more for holes, were 0.5 eV too low on average. About a fifth of the library was added after this comparison: most of its magnets, ordered alloys and semimetals, every crystal of over 24 atoms, and those with Pr, Nd or a noble gas. Eleven electron barriers with those metals, seven of them Cr's, were then 0.77 eV off, or 0.43 without Cr on BN, which was 2.2 eV too low. Three more were stopped unfinished.", "properties": {"electron barrier": {"bar": "missed, with an error in a change of substrate of 0.63 eV, against a bar of 0.40 and 1.31 for predicting no change", "least_change_taken_as_resolved": "0.65 eV"}, "hole barrier": {"bar": "missed, with an error in a change of substrate of 0.80 eV, against a bar of 0.40 and 1.71 for predicting no change", "least_change_taken_as_resolved": "0.8 eV"}}, "failed": {"a barrier's change between two metals on one substrate": "an error of 0.44 eV, against a bar of 0.40 and 0.38 for predicting no change", "work of separation": "an error in a change of 1.04 J/m², against a bar of 0.45 and 0.54 for predicting no change"}}, "known_limit": "Against measurements of liquid metals on crystals with a gap, this method's works of separation did worse than predicting no change. They are those of ideal, clean faces, and can be many times the measured ones, above all on diamond, SiC and nitrides.", "warnings": ["Nothing tests how far the two crystals would react in time, or whether this interface could be grown. Other faces, endings or oxygen contents can give very different values."], "caution": "Some of these results are doubtful; see the notes after them.", "substrate": {"formula": "InN", "space_group": "P6_3mc", "lattice_lengths_A": [3.54, 3.54, 5.723], "face": "(10-10)", "cells_in_the_ending": 1, "outer_planes_before_relaxing": "InN, InN at 1.0 Å", "on_the_relaxed_bare_face": "each element's outermost atom lies at a depth of 0.0 Å for N and 0.3 Å for In", "hse06_gap_eV": 0.68, "r2scan_rvv10_gap_without_spin_orbit_coupling_eV": 0.04, "spin_orbit_coupling_included": true, "bare_ionisation_energy_eV": 5.89, "bare_electron_affinity_eV": 5.21}, "film": {"formula": "WN", "space_group": "P-6m2", "lattice_lengths_A": [2.845, 2.845, 2.888], "face": "(10-10)", "cells_in_the_ending": 1, "outer_planes_before_relaxing": "N, W at 0.8 Å, N at 2.5 Å", "on_the_relaxed_bare_face": "each element's outermost atom lies at a depth of 0.0 Å for N and 0.7 Å for W", "note": "The lattice lengths are the unstrained crystal's, and the bare levels the strained film's.", "bare_work_function_eV": 5.25}, "fit": "7 cells of WN(10-10) on 3 of InN(10-10), with [1-21-6] along [1-21-3], in 60.8 Å² and 166 atoms; the film is strained by +4.6% and +1.1% in the plane and −1.7% along its normal", "values": {"electron_barrier_eV": -0.95, "hole_barrier_eV": 1.64, "work_of_separation_J_per_m2": 2.04, "shortest_distance_across_A": 1.88, "interface_dipole_eV": 1.0}, "standard_errors": {"electron_barrier_eV": 0.95, "hole_barrier_eV": 0.95, "interface_dipole_eV": 0.95}, "definitions": {"electron_barrier_eV": "The substrate's conduction edge less the Fermi level.", "hole_barrier_eV": "The Fermi level less the substrate's valence edge.", "work_of_separation_J_per_m2": "The energy to part the interface into two relaxed slabs, with the film still strained.", "shortest_distance_across_A": "The shortest distance between an atom of the substrate and one of the film.", "interface_dipole_eV": "How far joining raises the film's levels against the substrate's, from where a common vacuum level puts them.", "standard_errors": "Rough allowances for tied endings, a field in a slab, charge in r²SCAN's bands or a semimetal's gap on the k-mesh. They aren't statistical, and leave out the method's own error."}, "search": ["the learned potential PET-MAD, with D3's dispersion, relaxed 32 placings, and has a work of separation of 1.72 J/m² for this one", "InN ends, before relaxing and in one cell of its face, in InN, InN at 1.0 Å", "WN ends, before relaxing and in one cell of its face, in N, W at 0.8 Å, N at 2.5 Å"], "other_endings": [], "bonding": "shortest distance across 1.88 Å (W–N, the film's atom first); contacts within 1.17 times their covalent radii and 0.7 Å of both atoms' shortest: W–N 4.9 per nm² at 1.88–2.01 Å, N–In 4.9 per nm² at 2.23–2.39 Å, W–In 1.6 per nm² at 2.99 Å", "structure": {"cell_A": [[3.54, 5.723, 0.0], [-7.081, 5.723, 0.0], [0.0, 0.0, 48.0]], "symbols": "In N In N In N In N In N In N In N In N In N In N In N In N In N In N In N In N In N In N In N In N In N In N In N In N In N In N In N In N In N In N In N In N In N In N In N In N In N In N In N In N In N In N In N In N In N In N In N In N W N W N W N W N W N W N W N W N W N W N W N W N W N W N W N W N W N W N W N W N W N W N W N W N W N W N W N W N W N W N W N W N W N W N W N", "substrate_atoms": 96, "positions_from_the_learned_potential_A": [[-1.77, 5.55, 6.88], [-1.77, 9.26, 6.59], [-3.54, 8.6, 7.52], [-3.54, 6.45, 7.6], [-0.0, 5.71, 9.71], [-3.54, 3.56, 9.64], [-1.77, 8.61, 10.65], [-1.77, 6.44, 10.67], [-1.77, 5.73, 12.71], [-1.77, 9.29, 12.71], [-3.54, 8.6, 13.73], [-3.54, 6.43, 13.73], [-0.0, 5.73, 15.78], [-3.54, 3.57, 15.78], [-1.77, 8.6, 16.8], [-1.77, 6.43, 16.8], [-1.77, 5.73, 18.84], [-1.77, 9.29, 18.84], [-3.54, 8.6, 19.86], [-3.54, 6.43, 19.86], [-0.0, 5.73, 21.91], [-3.54, 3.57, 21.91], [-1.77, 8.6, 22.93], [-1.77, 6.43, 22.93], [-1.74, 5.72, 24.93], [-1.79, 9.29, 25.0], [-3.57, 8.59, 25.96], [-3.53, 6.43, 25.94], [-0.03, 5.81, 28.14], [-3.45, 3.48, 27.93], [-1.77, 8.73, 28.85], [-1.89, 6.57, 29.12], [-5.31, 5.55, 6.88], [1.77, 3.54, 6.59], [-0.0, 2.88, 7.52], [-0.0, 0.72, 7.6], [-3.54, 5.71, 9.71], [-3.54, 9.28, 9.64], [1.77, 2.89, 10.65], [-5.31, 6.44, 10.67], [-5.31, 5.73, 12.71], [1.77, 3.57, 12.71], [0.0, 2.87, 13.73], [0.0, 0.7, 13.73], [-3.54, 5.73, 15.78], [-3.54, 9.29, 15.78], [1.77, 2.87, 16.8], [-5.31, 6.43, 16.8], [-5.31, 5.73, 18.84], [1.77, 3.57, 18.84], [0.0, 2.87, 19.86], [0.0, 0.7, 19.86], [-3.54, 5.73, 21.91], [-3.54, 9.29, 21.91], [1.77, 2.87, 22.93], [-5.31, 6.43, 22.93], [-5.33, 5.73, 24.95], [1.76, 3.58, 24.98], [0.01, 2.89, 25.99], [0.02, 0.71, 26.08], [-3.36, 5.64, 27.87], [-3.67, 9.23, 28.05], [1.67, 2.86, 29.15], [-5.1, 5.64, 29.13], [1.77, 5.55, 6.88], [-1.77, 3.54, 6.59], [-3.54, 2.88, 7.52], [-0.0, 6.45, 7.6], [-3.54, 11.44, 9.71], [-0.0, 3.56, 9.64], [-1.77, 2.89, 10.65], [1.77, 6.44, 10.67], [1.77, 5.73, 12.71], [-1.77, 3.57, 12.71], [-3.54, 2.87, 13.73], [0.0, 6.43, 13.73], [-0.0, 0.01, 15.78], [-0.0, 3.57, 15.78], [-1.77, 2.87, 16.8], [1.77, 6.43, 16.8], [1.77, 5.73, 18.84], [-1.77, 3.57, 18.84], [-3.54, 2.87, 19.86], [0.0, 6.43, 19.86], [-0.0, 0.01, 21.91], [-0.0, 3.57, 21.91], [-1.77, 2.87, 22.93], [1.77, 6.43, 22.93], [1.78, 5.74, 24.97], [-1.75, 3.56, 24.97], [0.01, 8.54, 25.89], [-0.0, 6.39, 26.06], [-3.55, 11.39, 28.07], [-0.01, 3.65, 28.04], [-1.73, 2.9, 29.02], [1.81, 6.39, 29.18], [-4.61, 5.31, 41.41], [-4.1, 7.36, 40.76], [-5.36, 6.54, 39.13], [-4.86, 8.58, 38.29], [-4.61, 5.3, 36.68], [-4.11, 7.35, 35.88], [-5.32, 6.54, 34.26], [-4.84, 8.58, 33.5], [-4.79, 5.42, 30.91], [-4.1, 7.5, 31.08], [0.96, 2.04, 41.41], [1.46, 4.09, 40.76], [0.2, 3.27, 39.13], [0.7, 5.31, 38.29], [0.95, 2.03, 36.68], [1.46, 4.08, 35.88], [0.19, 3.26, 34.3], [0.55, 5.22, 33.53], [0.96, 1.96, 31.82], [1.41, 4.09, 31.14], [-3.6, 9.4, 41.41], [-6.63, 5.72, 40.76], [2.73, 4.91, 39.13], [-0.31, 1.22, 38.29], [-3.6, 9.39, 36.68], [-6.64, 5.71, 35.88], [2.72, 4.88, 34.3], [-0.14, 1.31, 33.53], [-3.62, 9.42, 31.91], [-6.81, 5.69, 31.17], [-0.56, 4.49, 41.41], [-0.05, 6.54, 40.76], [-1.32, 5.72, 39.13], [-0.82, 7.76, 38.29], [-0.57, 4.48, 36.68], [-0.06, 6.53, 35.88], [-1.36, 5.71, 34.27], [-0.66, 7.87, 33.55], [-0.61, 4.52, 31.88], [-0.18, 6.5, 31.16], [1.97, 6.13, 41.41], [-1.07, 2.45, 40.76], [1.21, 7.36, 39.13], [-1.83, 3.67, 38.29], [1.96, 6.12, 36.68], [-1.07, 2.44, 35.88], [1.23, 7.34, 34.26], [-1.86, 3.66, 33.5], [1.82, 6.16, 31.14], [-1.03, 2.57, 31.14], [-2.08, 6.94, 41.41], [-1.57, 8.99, 40.76], [-2.83, 8.18, 39.13], [-2.34, 10.21, 38.29], [-2.08, 6.94, 36.68], [-1.58, 8.98, 35.88], [-2.84, 8.14, 34.27], [-2.47, 10.11, 33.54], [-2.23, 6.62, 31.13], [-1.64, 9.03, 31.07], [-3.09, 2.86, 41.41], [-2.58, 4.9, 40.76], [-3.85, 4.09, 39.13], [-3.35, 6.13, 38.29], [-3.1, 2.85, 36.68], [-2.59, 4.89, 35.88], [-3.85, 4.1, 34.29], [-3.31, 6.14, 33.51], [-3.14, 2.79, 31.88], [-2.76, 4.67, 31.03]], "relaxed_positions_A": [[-1.77, 5.55, 6.88], [-1.77, 9.26, 6.59], [-3.54, 8.6, 7.52], [-3.54, 6.45, 7.6], [-0.0, 5.71, 9.71], [-3.54, 3.56, 9.64], [-1.77, 8.61, 10.65], [-1.77, 6.44, 10.67], [-1.77, 5.73, 12.71], [-1.77, 9.29, 12.71], [-3.54, 8.6, 13.73], [-3.54, 6.43, 13.73], [0.0, 5.73, 15.78], [-3.54, 3.57, 15.78], [-1.77, 8.6, 16.8], [-1.77, 6.43, 16.8], [-1.77, 5.73, 18.84], [-1.77, 9.29, 18.84], [-3.54, 8.6, 19.86], [-3.54, 6.43, 19.86], [0.0, 5.73, 21.91], [-3.54, 3.57, 21.91], [-1.77, 8.6, 22.93], [-1.77, 6.43, 22.93], [-1.74, 5.72, 24.95], [-1.79, 9.29, 24.99], [-3.57, 8.6, 25.98], [-3.54, 6.44, 25.94], [-0.05, 5.82, 28.15], [-3.42, 3.48, 27.94], [-1.76, 8.86, 28.89], [-1.93, 6.65, 29.09], [-5.31, 5.55, 6.88], [1.77, 3.54, 6.59], [0.0, 2.88, 7.52], [-0.0, 0.72, 7.6], [-3.54, 5.71, 9.71], [-3.54, 9.28, 9.64], [1.77, 2.89, 10.65], [-5.31, 6.44, 10.67], [-5.31, 5.73, 12.71], [1.77, 3.57, 12.71], [0.0, 2.87, 13.73], [0.0, 0.7, 13.73], [-3.54, 5.73, 15.78], [-3.54, 9.29, 15.78], [1.77, 2.87, 16.8], [-5.31, 6.43, 16.8], [-5.31, 5.73, 18.84], [1.77, 3.57, 18.84], [0.0, 2.87, 19.86], [0.0, 0.7, 19.86], [-3.54, 5.73, 21.91], [-3.54, 9.29, 21.91], [1.77, 2.87, 22.93], [-5.31, 6.43, 22.93], [-5.34, 5.74, 24.97], [1.76, 3.58, 24.97], [0.0, 2.9, 26.0], [0.01, 0.72, 26.1], [-3.41, 5.65, 27.89], [-3.67, 9.28, 28.04], [1.67, 2.86, 29.1], [-5.08, 5.56, 29.21], [1.77, 5.55, 6.88], [-1.77, 3.54, 6.59], [-3.54, 2.88, 7.52], [-0.0, 6.45, 7.6], [-3.54, 11.44, 9.71], [-0.0, 3.56, 9.64], [-1.77, 2.89, 10.65], [1.77, 6.44, 10.67], [1.77, 5.73, 12.71], [-1.77, 3.57, 12.71], [-3.54, 2.87, 13.73], [0.0, 6.43, 13.73], [0.0, 0.01, 15.78], [0.0, 3.57, 15.78], [-1.77, 2.87, 16.8], [1.77, 6.43, 16.8], [1.77, 5.73, 18.84], [-1.77, 3.57, 18.84], [-3.54, 2.87, 19.86], [0.0, 6.43, 19.86], [0.0, 0.01, 21.91], [0.0, 3.57, 21.91], [-1.77, 2.87, 22.93], [1.77, 6.43, 22.93], [1.78, 5.74, 25.0], [-1.75, 3.56, 24.96], [0.02, 8.55, 25.9], [-0.0, 6.4, 26.05], [-3.52, 11.45, 28.14], [-0.04, 3.67, 28.03], [-1.72, 2.84, 29.02], [1.78, 6.34, 29.22], [-4.71, 5.32, 41.41], [-4.2, 7.37, 40.76], [-5.46, 6.55, 39.13], [-4.96, 8.59, 38.29], [-4.71, 5.32, 36.68], [-4.21, 7.36, 35.88], [-5.42, 6.57, 34.28], [-4.94, 8.63, 33.52], [-4.66, 5.47, 31.04], [-4.15, 7.58, 31.08], [0.85, 2.05, 41.41], [1.36, 4.1, 40.76], [0.1, 3.28, 39.13], [0.6, 5.32, 38.29], [0.85, 2.05, 36.68], [1.35, 4.09, 35.88], [0.08, 3.28, 34.31], [0.48, 5.24, 33.55], [0.82, 2.01, 31.83], [1.3, 4.09, 31.11], [-3.7, 9.41, 41.41], [-6.73, 5.73, 40.76], [2.63, 4.92, 39.13], [-0.41, 1.23, 38.29], [-3.7, 9.4, 36.68], [-6.74, 5.72, 35.88], [2.63, 4.9, 34.3], [-0.27, 1.33, 33.54], [-3.71, 9.47, 31.94], [-6.81, 5.73, 31.2], [-0.66, 4.51, 41.41], [-0.16, 6.55, 40.76], [-1.42, 5.74, 39.13], [-0.92, 7.77, 38.29], [-0.67, 4.5, 36.68], [-0.16, 6.54, 35.88], [-1.46, 5.69, 34.28], [-0.78, 7.88, 33.55], [-0.66, 4.52, 31.9], [-0.22, 6.51, 31.2], [1.87, 6.14, 41.41], [-1.17, 2.46, 40.76], [1.11, 7.37, 39.13], [-1.93, 3.69, 38.29], [1.86, 6.13, 36.68], [-1.17, 2.45, 35.88], [1.11, 7.36, 34.3], [-1.97, 3.65, 33.55], [1.81, 6.14, 31.22], [-1.13, 2.54, 31.16], [-2.18, 6.96, 41.41], [-1.67, 9.01, 40.76], [-2.93, 8.19, 39.13], [-2.44, 10.23, 38.29], [-2.18, 6.95, 36.68], [-1.68, 8.99, 35.88], [-2.94, 8.15, 34.28], [-2.56, 10.12, 33.54], [-2.34, 6.69, 31.0], [-1.7, 8.98, 31.11], [-3.19, 2.87, 41.41], [-2.68, 4.92, 40.76], [-3.95, 4.1, 39.13], [-3.45, 6.14, 38.29], [-3.2, 2.86, 36.68], [-2.69, 4.91, 35.88], [-3.97, 4.14, 34.28], [-3.45, 6.13, 33.52], [-3.22, 2.8, 31.91], [-2.74, 4.68, 31.06]], "largest_force_eV_per_A": 0.078}, "notes_on_the_results": {"warnings": ["r²SCAN all but closes InN's gap, so its edges are less sure.", "The Fermi level has reached r²SCAN's own conduction band, whose carriers hold it back, so the barriers are less sure. The edges are read just behind the relaxed atoms.", "A negative barrier's size isn't reliable, since the edges were corrected after the charge had settled, and the k-mesh misses the band's extremum. It means that there is little or no barrier, and that the other is about the gap."]}, "run_times": ["structure search with the learned potential PET-MAD and D3 (166 atoms): 366 s on 16 vCPUs (AMD EPYC).", "r²SCAN+rVV10 potentials and edges of a bulk crystal in our DFT code (4 atoms): 4 s on 16 vCPUs (AMD EPYC).", "HSE06 band edges of a bulk crystal in our DFT code (4 atoms): 6 s on 16 vCPUs (AMD EPYC).", "r²SCAN+rVV10 relaxation of a slab in our DFT code, 3 runs (70 to 166 atoms): 76 to 1,253 s each on 16 vCPUs (Intel Xeon).", "r²SCAN+rVV10 single point of a slab in our DFT code (166 atoms): 220 s on 60 vCPUs (Intel Xeon).", "r²SCAN+rVV10 single point of a slab in our DFT code, 2 runs (70 to 96 atoms): 66 to 118 s each on 16 vCPUs (AMD EPYC, Intel Xeon)."]}